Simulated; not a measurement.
{"formula": "In4S3", "space_group": "Pnnm", "property": "Seebeck coefficient against doping and temperature", "of": {"carriers": "electrons"}, "method": {"name": "Boltzmann equation at a constant relaxation time, on HSE06's bands with spin–orbit coupling, as our own script fitted them to its levels and r²SCAN's", "program": "The DFT code and BoltzTraP2 26.3.1", "known_error": "In our tests on 16 doped crystals with gaps under 1 eV in r²SCAN, it missed 66 measured coefficients by 20 μV/K in the median, and nine in ten by under 70. Our checks add no k-points between the lines that a note describes, so a value can occasionally be off by several times what they show, above all where many bands cross near an edge, as in a supercell."}, "notes": ["Each mass is that of one parabolic band with as many electrons and the same conductivity or Seebeck coefficient.", "The values without an axis are for grains of all orientations side by side.", "While one sign of carrier conducts, the coefficient depends on how the relaxation time changes with energy, and not on its length. The second set of values has scattering in proportion to the density of states, which in doped crystals missed measurements by more, nearly always falling short, and sometimes had the wrong sign.", "Doping only moves the Fermi level in the static crystal's bands, which is crude at 10²¹ per cm³. Phonon drag and polarons are left out, and whether the crystal can be so doped or so heated isn't calculated."], "caution": "The crystal's structure or ground state is in some doubt; see the notes after the results.", "values": {"net_doping_per_cm3": [1e+18, 1e+19, 1e+20, 1e+21], "seebeck_coefficient_microvolt_per_K": {"300 K": [-322, -140, -60, null], "600 K": [-420, -231, -114, null], "900 K": [-497, -308, -162, null]}, "seebeck_coefficient_with_scattering_by_density_of_states_microvolt_per_K": {"300 K": [-291, -113, 8, null], "600 K": [-366, -173, -19, null], "900 K": [-412, -218, -52, null]}, "seebeck_coefficient_by_axis_microvolt_per_K": {"a": {"300 K": [-326, -140, -55, null], "600 K": [-416, -226, -108, null], "900 K": [-491, -302, -158, null]}, "b": {"300 K": [-316, -141, -64, null], "600 K": [-427, -241, -118, null], "900 K": [-505, -318, -164, null]}, "c": {"300 K": [-325, -139, -60, null], "600 K": [-417, -228, -115, null], "900 K": [-496, -306, -163, null]}}, "conductivity_over_relaxation_time_1e18_per_ohm_m_s": {"300 K": [0.13, 1.2, 11, null], "600 K": [0.12, 1.2, 11, null], "900 K": [0.11, 1.1, 10, null]}, "conductivity_over_relaxation_time_by_axis_1e18_per_ohm_m_s": {"a": {"300 K": [0.13, 1.3, 11, null], "600 K": [0.13, 1.3, 11, null], "900 K": [0.12, 1.2, 10, null]}, "b": {"300 K": [0.12, 1.1, 13, null], "600 K": [0.12, 1.1, 12, null], "900 K": [0.12, 1.1, 11, null]}, "c": {"300 K": [0.12, 1.2, 10, null], "600 K": [0.12, 1.1, 10, null], "900 K": [0.11, 1.1, 9.9, null]}}, "undoped_seebeck_coefficient_microvolt_per_K": {"600 K": -251, "900 K": -265}, "undoped_seebeck_coefficient_with_scattering_by_density_of_states_microvolt_per_K": {"600 K": -655, "900 K": -499}, "undoped_seebeck_coefficient_by_axis_microvolt_per_K": {"a": {"600 K": -367, "900 K": -327}, "b": {"600 K": null, "900 K": null}, "c": {"600 K": -696, "900 K": -511}}, "undoped_conductivity_over_relaxation_time_1e18_per_ohm_m_s": {"600 K": 0.00017, "900 K": 0.0092}, "undoped_conductivity_over_relaxation_time_by_axis_1e18_per_ohm_m_s": {"a": {"600 K": 0.00017, "900 K": 0.009}, "b": {"600 K": 0.00022, "900 K": 0.011}, "c": {"600 K": 0.00012, "900 K": 0.0072}}, "undoped_carriers_of_each_sign_per_cm3": {"600 K": 910000000000000.0, "900 K": 5.6e+16}, "fermi_level_above_the_conduction_band_bottom_eV": {"300 K": [-0.03, 0.05, 0.26, null], "600 K": [-0.12, 0.01, 0.23, null], "900 K": [-0.24, -0.05, 0.2, null]}, "conductivity_mass_in_electron_masses": {"300 K": [0.22, 0.23, 0.25, null], "600 K": [0.24, 0.24, 0.25, null], "900 K": [0.25, 0.25, 0.27, null]}, "seebeck_mass_in_electron_masses": {"300 K": [0.26, 0.26, 0.44, null], "600 K": [0.28, 0.29, 0.45, null], "900 K": [0.35, 0.36, 0.49, null]}, "highest_power_factor_over_relaxation_time_1e10_W_per_m_K2_s": {"300 K": 5.5, "600 K": 19, "900 K": 35}, "doping_at_that_power_factor_per_cm3": {"300 K": 3e+20, "600 K": 3e+20, "900 K": 4e+20}, "seebeck_coefficient_at_that_power_factor_microvolt_per_K": {"300 K": -44, "600 K": -79, "900 K": -105}, "with_a_coefficient_of_at_least_100_microvolt_per_K": {"highest_power_factor_over_relaxation_time_1e10_W_per_m_K2_s": {"300 K": 2.4, "600 K": 17}, "doping_at_that_power_factor_per_cm3": {"300 K": 9e+18, "600 K": 2e+20}, "seebeck_coefficient_at_that_power_factor_microvolt_per_K": {"300 K": -145, "600 K": -100}}, "gap_of_these_bands_eV": 1.03}, "structure": {"cell": {"a": 12.132, "b": 14.986, "c": 3.9}, "sites": [["In", "4g", 0.0274, 0.1889, 0], ["In", "4g", 0.106, 0.4242, 0], ["In", "4g", 0.1412, 0.0288, 0], ["In", "4g", 0.1618, 0.7062, 0], ["S", "4g", 0.3394, 0.095, 0], ["S", "4g", 0.3368, 0.4242, 0], ["S", "4g", 0.3573, 0.766, 0]], "relaxed_in": "r²SCAN+rVV10", "starting_structure": "a guess, made by putting other elements into another crystal's structure, and relaxing or resizing it with learned potentials"}, "ground_state": {"method": "r²SCAN+rVV10", "program": "dft", "energy_above_hull_meV_per_atom": 21, "magnetic_order": "none"}, "notes_on_the_results": {"notes": ["The bands are r²SCAN's, corrected by a fit to HSE06's own levels at 34 k-points. Near the edges the fit misses a point that is left out of it by about 4 meV, on average.", "The bands have a gap of 1.03 eV, against a gap of 0.78 eV in r²SCAN with spin–orbit coupling.", "The sums count the calculated bands' states within 1.2 eV of the band edges, with BoltzTraP2's limit on the Fermi function's argument (fd._FD_XMAX) set to 60. For the second set, our script finds the mean squared velocity at each energy in bins of 0.005 meV, on up to eight randomly shifted k-meshes.", "BoltzTraP2 interpolated the bands from 745 k-points that symmetry leaves distinct, and misses further points near the edges by about 1 meV. The crystal's lattice planes lie up to 15.0 Å apart, so each k-point near a band edge was put on a line of 16 across the zone, at right angles to those planes. As a check, the sums were repeated with lines of half as many, and with a Fourier series that is smoother from one line to the next, each time with other random shifts. That changes the given tables of Seebeck coefficients and conductivities by 4% or less, with a coefficient's size taken as at least 86 μV/K and at most 500. Any that it changes by over 5%, or doesn't give, is null, as is an axis's coefficient wherever its conductivity is. So is any mass or power factor that rests on one, or itself changes by over 10%, or whose best doping isn't settled.", "The undoped values hang on the gap, and the coefficient above all on the assumption that electrons and holes have the same relaxation time. At 600 and 900 K they hold only for a perfect crystal, since a real one's defects can outnumber so few carriers. At 300 K so few carriers cross the gap that they aren't given.", "A Seebeck coefficient is also null where the Fermi level would lie over 0.5 eV beyond the gap, which wasn't calculated.", "The highest power factor is sought among the dopings of 10¹⁷ to 10²¹ per cm³ that give the coefficient the carriers' own sign, and leave the Fermi level within 0.5 eV of the gap. At 300 and 600 K its coefficient is under 100 μV/K in size, so the carriers' own conduction of heat would leave a poor thermoelectric.", "The remaining notes are on the crystal's structure and ground state.", "At its size, the gap in r²SCAN+rVV10 is typically 20 to 40% too narrow, by our tests, and can be under half the real one."]}, "run_times": {"this_property": ["r²SCAN single point (28 atoms, 12 k-points): 21 s on 4 vCPUs (AMD EPYC).", "r²SCAN single point (28 atoms, 56 k-points): 14 s on 16 vCPUs (AMD EPYC).", "r²SCAN single point with band energies, 3 runs (28 atoms, 40 k-points): from 14 s (bands at 4 k-points) to 29 s (bands at 64 k-points) on 16 vCPUs (AMD EPYC), summing to 58 s.", "r²SCAN+SOC single point with band energies, 9 runs (28 atoms, 28 k-points): from 44 s (bands at 31 k-points) to 2.0 min (bands at 50 k-points) on 16 vCPUs, summing to 12 min.", "Gaussian-process model of a hybrid's correction to the bands, 3 runs: 1 to 2 s each on 4 vCPUs, summing to 5 s.", "HSE06+SOC single point with band energies, 5 runs (28 atoms, 6 k-points, bands at 6 k-points, light settings): 4.7 to 5.5 min each on 32 vCPUs (Intel Xeon), summing to 26 min.", "r²SCAN+SOC single point with band energies, 11 runs (28 atoms, 28 k-points, bands at 51 k-points): 74 s to 4.3 min each on 16 vCPUs (Intel Xeon), summing to 32 min.", "BoltzTraP2, band interpolation and Boltzmann transport, 3 runs (28 atoms, 15 bands): from 10 s to 13 s (both of those: 745 irreducible k-points) on 4 vCPUs (AMD EPYC), summing to 36 s.", "Together these used 26 vCPU-hours."]}}